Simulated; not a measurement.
{"property": "how strain changes a point defect's energies", "host": "germanium", "formula": "Ge", "defect": "Re on a site of Ge", "symbol": "Re_Ge", "method": "Plane-wave PAW DFT, in a supercell of 256 sites with one k-point away from Γ, Gaussian smearing of 0.01 eV and no symmetry, at 0 K and without vibrations, dispersion or spin–orbit coupling. Each charge starts from its own lowest site, structure and spin, which a search of many sites, rebonded shapes and random moves had found in r²SCAN and HSE06, without strain. HSE06 relaxed the atoms to 0.005 eV/Å without strain, and to 0.01 at each strain of the series. DD-r²SCAN and r²SCAN each moved the atoms again, without strain. Each method has its own lattice and elastic constants, and its cutoff's middle is 390 eV in HSE06, 450 eV in DD-r²SCAN and 450 eV in r²SCAN. DD-r²SCAN is a dielectric-dependent global hybrid on r²SCAN, whose 5.8% of exact exchange is the inverse of r²SCAN's optical permittivity. Each relaxed cell was searched for lower electronic states, with an open shell's net spin held. A strained one starts from the unstrained structure and magnetic order, so another form may come lower under strain. Dipoles come from the stress less the perfect supercell's, averaged over the defect's own symmetry. Charged formation energies have Kumagai and Oba's correction, with r²SCAN's static permittivity and its slope in the strain. Their dipoles take the band edge's own slope, in place of the program's estimated offset.", "known_error": "Against measurements, and as a share of their mean size, HSE06 missed the volumes of 12 dopants in Si, Ge, GaAs and diamond by 20% on average, the pressure shifts of 16 levels in Si, Ge, GaAs and InP by 19%, and the traceless dipoles of 6 defects in Si and diamond by 26%, with every clear sign right. Most of those levels' shifts are largely the band's own. No other host was checked, and so no oxide or nitride.", "definitions": "Strain and stress are positive in tension. The conventional cell's a lies along x and its b in the plane of x and y, and tensors are listed as xx, yy, zz, yz, xz and xy. The elastic dipole is minus the formation energy's slope in the strain, with the atoms' chemical potentials fixed. The relaxation volume is that energy's slope in the pressure, where 1 Å³ is 6.24 meV/GPa. It's the crystal's change of volume at a fixed number of sites. An atom's listed neighbours are only its nearest, and may leave out bonds that are over about a tenth longer. A charged defect's values depend on where its electrons go, and have the Fermi level tied to the valence band's top unless they name the conduction band. Where a strain splits either edge, dipoles and slopes take its mean, while the series takes the highest valence state and the lowest conduction one. Germanium's gap and conduction edge are taken at L, as in the real crystal, though a method can put Γ lower. Under biaxial strain the crystal is a film on the named plane with a free face, and under uniaxial stress a bar along the named direction with free sides, both by linear elasticity. Slopes are for the printed orientation under each equivalent plane or direction. The series takes at each sign the one that lowers the energy most, as if the defect could turn. Each charge is oriented and turned by itself, so the difference of two charges' printed slopes needn't be a level's.", "notes": ["In this host relaxation volumes, and the slopes that follow from them, depend on the supercell's size. In r²SCAN a larger supercell changed 9 of 13 tested states' relaxation volumes in this host by 12 to 36%."], "host_crystal": {"space_group": "Fd-3m", "a_b_c_Å": {"HSE06": [5.686, 5.686, 5.686], "DD-r²SCAN": [5.667, 5.667, 5.667], "r²SCAN": [5.676, 5.676, 5.676]}, "volume_per_atom_Å3": {"HSE06": 22.98, "DD-r²SCAN": 22.75, "r²SCAN": 22.86}, "bulk_modulus_GPa": {"HSE06": 72, "DD-r²SCAN": 74, "r²SCAN": 72}, "elastic_constants_in_HSE06_GPa": {"C11": 128, "C12": 44, "C44": 68}, "band_gap_eV": {"HSE06": 0.74, "DD-r²SCAN": 0.67, "r²SCAN": 0.43}, "gap_under_pressure_meV_per_GPa": {"HSE06": 50.6, "DD-r²SCAN": 48.3, "r²SCAN": 46.5}, "dipole_to_add_per_unit_charge_for_the_conduction_band_in_HSE06_eV": [3.7, 3.7, 3.7, 0.0, 0.0, 0.0]}, "states": [{"charge": 0, "net_spin_μB": 1, "structure_in_HSE06": {"point_group_within_0.04_Å": "-42m", "in_words": "One Re has 4 Ge at 2.43 Å, and lies on a site of Ge, which in the perfect crystal has 4 neighbours at a mean 2.46 Å. The largest moments, in μB, are 0.88 on Re.", "nearest_atoms_Å": ["Re 0.00 0.00 0.00", "Ge 1.41 -1.39 -1.41", "Ge -1.41 1.39 -1.41", "Ge -1.41 -1.39 1.41", "Ge 1.41 1.39 1.41"]}, "Bader_charges_and_volumes_in_HSE06": "Re -0.06 e and 26.1 Å³", "elastic_dipole_eV": {"HSE06": [-0.3, 0.7, -0.3, 0.0, 0.0, 0.0], "DD-r²SCAN": [-0.1, 0.9, -0.1, 0.0, 0.0, 0.0], "r²SCAN": [-0.1, 0.8, -0.1, 0.0, 0.0, 0.0]}, "relaxation_volume_Å3": {"HSE06": 0.1, "DD-r²SCAN": 0.5, "r²SCAN": 0.4}, "slopes_of_the_formation_energy": {"meV_per_%_of_biaxial_strain": {"(0 0 1), (1 0 0)": {"HSE06": -6, "DD-r²SCAN": -9, "r²SCAN": -8}, "(0 1 0)": {"HSE06": 10, "DD-r²SCAN": 8, "r²SCAN": 8}}, "meV_per_%_of_strain_under_uniaxial_stress": {"[1 1 0], [1 -1 0], [0 1 1], [0 1 -1]": {"HSE06": -3, "DD-r²SCAN": -4, "r²SCAN": -4}, "[1 0 -1], [1 0 1]": {"HSE06": 5, "DD-r²SCAN": 4, "r²SCAN": 4}}}}, {"charge": -1, "net_spin_μB": 0, "structure_in_HSE06": {"point_group_within_0.04_Å": "-43m", "in_words": "One Re has 4 Ge at 2.40 Å, and lies on a site of Ge, which in the perfect crystal has 4 neighbours at a mean 2.46 Å.", "nearest_atoms_Å": ["Re 0.00 0.00 0.00", "Ge 1.38 -1.38 -1.38", "Ge -1.38 1.38 -1.38", "Ge -1.38 -1.38 1.38", "Ge 1.38 1.38 1.38"]}, "Bader_charges_and_volumes_in_HSE06": "Re -0.11 e and 25.6 Å³", "elastic_dipole_eV": {"HSE06": [-0.2, -0.2, -0.2, 0.0, 0.0, 0.0], "DD-r²SCAN": [-0.1, -0.1, -0.1, 0.0, 0.0, 0.0], "r²SCAN": [-0.1, -0.1, -0.1, 0.0, 0.0, 0.0]}, "relaxation_volume_Å3": {"HSE06": -0.4, "DD-r²SCAN": -0.1, "r²SCAN": -0.3}, "relaxation_volume_with_the_Fermi_level_at_the_conduction_band_Å3": {"HSE06": -8.5, "DD-r²SCAN": -7.9, "r²SCAN": -7.8}, "slopes_of_the_formation_energy": {"meV_per_%_of_biaxial_strain": {"(0 0 1), (0 1 0), (1 0 0)": {"HSE06": 2, "DD-r²SCAN": 1, "r²SCAN": 2}}, "meV_per_%_of_strain_under_uniaxial_stress": {"[1 1 0], [1 -1 0], [1 0 -1], [0 1 1], [1 0 1], [0 1 -1]": {"HSE06": 1, "DD-r²SCAN": 0, "r²SCAN": 1}}}}], "levels": [{"transition": "(0/-1)", "notes": ["In r²SCAN it lies outside the gap."], "above_the_valence_band_eV": {"HSE06": 0.12, "DD-r²SCAN": 0.06, "r²SCAN": -0.05}, "growth_of_its_distance_from_the_valence_band_meV_per_GPa": {"HSE06": -3, "DD-r²SCAN": -4, "r²SCAN": -5}, "growth_of_its_distance_from_the_conduction_band_meV_per_GPa": {"HSE06": 54, "DD-r²SCAN": 52, "r²SCAN": 51}}], "agreement_of_the_methods": "Each of the defect's volumes and slopes has 3 methods. Of the 5 that aren't close to zero, they agree on every sign, and their range is a median 25% of the largest size. They agree on the order of the charges' volumes.", "series_in_HSE06": {"hydrostatic_pressure": {"volume_change_%": [-1.5, 0.0, 1.5], "pressure_GPa": [1.13, 0.0, -1.04], "band_gap_eV": [0.796, 0.74, 0.686], "charge_0": {"change_in_formation_energy_meV": [1, 0, 0], "mean_distance_from_Re_to_its_4_nearest_Ge_Å": [2.419, 2.427, 2.435]}, "charge_-1": {"change_in_formation_energy_meV": [-2, 0, 3], "mean_distance_from_Re_to_its_4_nearest_Ge_Å": [2.389, 2.396, 2.403]}, "(0/-1)_above_the_valence_band_eV": [0.116, 0.12, 0.123]}, "biaxial_strain_on_(0 0 1)_unless_another_is_named": {"strain_%": [-2.0, -1.0, 0.0, 1.0, 2.0], "stress_GPa": [-3.05, -1.47, 0.0, 1.36, 2.62], "volume_change_per_unit_strain": 1.3, "band_gap_eV": [0.715, 0.735, 0.74, 0.598, 0.45], "rise_of_the_valence_top_beyond_its_mean_slope_meV": [101, 48, 0, 91, 179], "what_spin–orbit_coupling_would_add_to_that_rise_meV": [1, 0, 0, -35, -54], "charge_0": {"plane": ["(0 1 0)", "(0 1 0)", null, "(0 0 1)", "(0 0 1)"], "change_in_formation_energy_meV": [-38, -14, 0, -10, -27], "mean_distance_from_Re_to_its_4_nearest_Ge_Å": [2.414, 2.42, 2.427, 2.434, 2.441]}, "charge_-1": {"change_in_formation_energy_meV": [-117, -53, 0, -90, -180], "mean_distance_from_Re_to_its_4_nearest_Ge_Å": [2.384, 2.389, 2.396, 2.402, 2.409]}, "(0/-1)_above_the_valence_band_eV": [0.041, 0.081, 0.12, 0.04, -0.034], "notes": ["At +2%, (0/-1) lies in the valence band, so the charge 0 isn't stable in the gap there, though the supercell holds it."]}, "uniaxial_stress_along_[1 1 0]_unless_another_is_named": {"strain_%": [-1.0, 0.0, 1.0], "stress_GPa": [-1.42, 0.0, 1.35], "volume_change_per_unit_strain": 0.64, "band_gap_eV": [0.639, 0.74, 0.616], "rise_of_the_valence_top_beyond_its_mean_slope_meV": [68, 0, 44], "what_spin–orbit_coupling_would_add_to_that_rise_meV": [-27, 0, -12], "charge_0": {"direction": ["[1 0 -1]", null, "[1 1 0]"], "change_in_formation_energy_meV": [-8, 0, -5], "mean_distance_from_Re_to_its_4_nearest_Ge_Å": [2.424, 2.427, 2.43]}, "charge_-1": {"change_in_formation_energy_meV": [-71, 0, -44], "mean_distance_from_Re_to_its_4_nearest_Ge_Å": [2.393, 2.396, 2.399]}, "(0/-1)_above_the_valence_band_eV": [0.057, 0.12, 0.081]}}, "run_times": ["HSE06 relaxation and search for lower states of the perfect supercell, in the DFT code (256 atoms): 84 s on one H200.", "HSE06 relaxation and search for lower states, in the DFT code, 2 runs (256 atoms): 120 to 393 s each on one H100.", "HSE06 relaxations and searches for lower states under strain of the perfect supercell, in the DFT code, 5 runs (256 atoms): 146 to 286 s each on one H200.", "HSE06 relaxations and searches for lower states under strain, in the DFT code, 2 runs (256 atoms): 838 to 2,522 s each on one H100.", "DD-r²SCAN relaxation and search for lower states of the perfect supercell, in the DFT code (256 atoms): 108 s on one H200.", "DD-r²SCAN relaxation and search for lower states, in the DFT code, 2 runs (256 atoms): 124 to 291 s each on one H100.", "r²SCAN relaxation and search for lower states of the perfect supercell, in the DFT code (256 atoms): 252 s on 32 vCPUs (AMD EPYC).", "r²SCAN relaxation and search for lower states, in the DFT code, 2 runs (256 atoms): 1,036 to 2,489 s each on 32 vCPUs (AMD EPYC 9755)."]}